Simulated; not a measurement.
{"formula": "V12Rh3Ga", "space_group": "Pmmm", "property": "Bader charges", "method": {"name": "r²SCAN, with Bader's analysis of the density", "program": "our DFT code", "known_error": "In our tests on over 100 crystals, our DFT code's and VASP's mean charges of an element differed by 0.01 e in the median, and by about 0.3 e at most, in perchlorates, where our DFT code's match a calculation with all the electrons."}, "notes": ["Sites are numbered by element in the order of the structure's list, and are given only where an element's atoms differ by 0.05 e or more.", "A Bader charge is not an oxidation state: in a salt it's usually smaller, and in an alloy it also counts how the atoms share the space.", "Our own script averages the atoms' charges, and gives any maximum of the density on a bond between two like atoms of a non-metal or metalloid to those atoms.", "Electrons between the atoms, as in an electride, count as an atom's unless the density has a maximum there."], "structure": {"cell": {"a": 4.735, "b": 4.745, "c": 9.516}, "sites": [["V", "2i", 0.2507, 0, 0], ["V", "2j", 0.2476, 0, 0.5], ["V", "2r", 0, 0.5, 0.1212], ["V", "2r", 0, 0.5, 0.3704], ["V", "4v", 0.5, 0.2497, 0.251], ["Rh", "1f", 0.5, 0.5, 0], ["Rh", "2q", 0, 0, 0.2478], ["Ga", "1h", 0.5, 0.5, 0.5]], "relaxed_in": "r²SCAN", "starting_structure": "a guess, made by putting other elements into another crystal's structure, and relaxing or resizing it with learned potentials"}, "values": {"mean_charges_e": {"V": 0.6, "Rh": -2.02, "Ga": -1.16}, "charges_of_unlike_sites_e": {"V1": 0.66, "V2": 0.52, "V3": 0.68, "V4": 0.53, "V5": 0.6}, "mean_basin_volumes_Å3": {"V": 11.3, "Rh": 20.4, "Ga": 17.0}}, "ground_state": {"method": "r²SCAN", "program": "our DFT code", "energy_above_hull_meV_per_atom": 5, "magnetic_order": "none"}, "run_times": {"this_property": ["Our DFT code, r²SCAN single point with Bader charges (16 atoms, 448 k-points): 36 s on 16 vCPUs (Intel Xeon)."]}}